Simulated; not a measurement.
{"title": "Ordered monolayers of R–CH=CH₂ (R = 1H,1H,2H,2H-perfluorodecyl) on Ge(111), with one H on each top Ge atom", "method": "Plane-wave PAW DFT in VASP 6.6.1, at 0 K with no vibrations. rev-vdW-DF2 relaxed the structures, and r²SCAN+rVV10, optB88-vdW and BEEF-vdW are single points on those. The three vdW-DFs use VASP's recommended PAW datasets at 500 eV, and r²SCAN+rVV10 harder ones at 600 eV. The single points have real-space projectors, a dipole correction and on a metal a finer mesh of k-points than the relaxations. Smearing is Gaussian, of 0.15 eV on a metal and otherwise 0.03, and energies are extrapolated to none. At each density, rigid molecules with extended chains were packed from random starts, the learned potential PET-MAD-S with D3 relaxed and varied the best of those, and DFT relaxed the lowest few. The free molecule is the lowest of up to four conformers, with its chain extended.", "known_errors": "This kind of calculation missed our marks against measured monolayers, each of which was compared at its measured density, or else at the one with the lowest energy per molecule. For 33 layers the change of work function was off by 0.5 to 0.6 eV (69 to 87%, by the functional), mostly too negative, which is about as poor as guessing one value. Only 8 of those were measured from a clean face, and there rev-vdW-DF2 was off by 0.4 eV (56%). The tilts of 22 were off by 23° (109%), mostly too large. The thicknesses of 13 were off by 18%, and the densities of 18 by 19%, both mostly too small. The energies are unchecked. A second, harder search of 55 random layers found a packing over 0.1 eV lower for 3 of them, by up to 0.3 eV (16%). It moved their changes of work function, which depend strongly on the packing, by about 0.14 eV (12%) on average, and by up to 1.6 eV. Finer k-points moved 16 layers' energies by at most 0.02 eV (0.3% on average). The layer is a perfect crystal with at most three molecules in its cell, on a flat face. So small a cell can space the heads unevenly, which overstates a layer's crowding. A real layer has disordered chains, domains and pinholes, and may rebuild the face, as thiolates do on Cu, Ag and Au by binding adatoms. The search started from the stated form of the head, with acidic protons free to move, so another form may be lower. No barrier to forming the layer, or to its falling apart, was calculated. The energies leave out the entropy that a gas loses on binding, and any solvent, so they don't by themselves say which density forms. ", "face": {"name": "Ge(111), with one H on each top Ge atom", "made": "The slab was cut from the bulk crystal, with 3 bilayers and an H-capped back. The lowest bilayer and its H are held. It keeps the lattice constants of r²SCAN+rVV10, and was relaxed again in each layer's own cell."}, "molecule": {"formula": "C₁₂H₇F₁₇", "smiles": "C=CCCC(F)(F)C(F)(F)C(F)(F)C(F)(F)C(F)(F)C(F)(F)C(F)(F)C(F)(F)F", "R": "1H,1H,2H,2H-perfluorodecyl"}, "equation": "Ge–H* + R–CH=CH₂ → Ge–CH₂CH₂R*", "notation": "* marks what is on the face, and a negative energy is downhill from the clean face and the gas. A tilt is from the face's normal, and the thickness runs from the clean face's highest atom to each molecule's highest, both other than H, and is averaged over the cell's molecules. The change of work function is that of the vacuum level over the face, against that under the slab. It leaves out band bending.", "layers": [{"molecules_per_nm²": 3.61, "area_per_molecule_Å²": 27.7, "molecules_in_the_cell": 2, "k_points": "2×3", "energy_of_the_equation_per_molecule_eV": {"rev-vdW-DF2": -1.91, "r²SCAN+rVV10": -2.23, "optB88-vdW": -2.46, "BEEF-vdW": -1.88}, "energy_per_area_in_rev-vdW-DF2_eV_per_nm²": -6.9, "change_of_work_function_eV": {"rev-vdW-DF2": 0.98, "r²SCAN+rVV10": 1.0, "optB88-vdW": 0.98, "BEEF-vdW": 0.98}, "tilt_of_each_tail_degrees": [31, 33], "thickness_Å": 14.8, "gauche_bonds_within_the_cell's_tails": 0, "each_molecule's_bonds_to_the_face_Å": ["C–Ge 2.02", "C–Ge 1.99"], "packings_relaxed_with_the_potential": 80, "DFT's_other_packings_above_it_eV_per_molecule": [0.03, 0.05]}, {"molecules_per_nm²": 2.89, "area_per_molecule_Å²": 34.6, "molecules_in_the_cell": 2, "k_points": "2×3", "energy_of_the_equation_per_molecule_eV": {"rev-vdW-DF2": -1.99, "r²SCAN+rVV10": -2.24, "optB88-vdW": -2.46, "BEEF-vdW": -1.98}, "energy_per_area_in_rev-vdW-DF2_eV_per_nm²": -5.7, "change_of_work_function_eV": {"rev-vdW-DF2": 0.58, "r²SCAN+rVV10": 0.6, "optB88-vdW": 0.56, "BEEF-vdW": 0.58}, "tilt_of_each_tail_degrees": [42, 44], "thickness_Å": 13.1, "gauche_bonds_within_the_cell's_tails": 0, "each_molecule's_bonds_to_the_face_Å": ["C–Ge 2.01", "C–Ge 2.01"], "packings_relaxed_with_the_potential": 80, "DFT's_other_packings_above_it_eV_per_molecule": [0.01, 0.01]}, {"molecules_per_nm²": 2.41, "area_per_molecule_Å²": 41.6, "molecules_in_the_cell": 1, "k_points": "3×3", "energy_of_the_equation_per_molecule_eV": {"rev-vdW-DF2": -1.85, "r²SCAN+rVV10": -2.06, "optB88-vdW": -2.31, "BEEF-vdW": -1.82}, "energy_per_area_in_rev-vdW-DF2_eV_per_nm²": -4.4, "change_of_work_function_eV": {"rev-vdW-DF2": -0.06, "r²SCAN+rVV10": -0.04, "optB88-vdW": -0.07, "BEEF-vdW": -0.06}, "tilt_of_each_tail_degrees": [52], "thickness_Å": 11.9, "gauche_bonds_within_the_cell's_tails": 0, "each_molecule's_bonds_to_the_face_Å": ["C–Ge 2.01"], "packings_relaxed_with_the_potential": 60, "DFT's_other_packings_above_it_eV_per_molecule": [0.04, 0.05]}], "between_the_densities": {"molecules_per_nm²_with_the_lowest_energy_per_molecule": {"rev-vdW-DF2": 2.89, "r²SCAN+rVV10": 2.89, "optB88-vdW": 3.61, "BEEF-vdW": 2.89}, "one_density_is_within_0.05_eV_of_the_lowest_in_every_method": true, "energy_of_each_added_molecule_eV": {"from 2.41 to 2.89 per nm²": {"rev-vdW-DF2": -2.7, "r²SCAN+rVV10": -3.1, "optB88-vdW": -3.2, "BEEF-vdW": -2.8}, "from 2.89 to 3.61 per nm²": {"rev-vdW-DF2": -1.6, "r²SCAN+rVV10": -2.2, "optB88-vdW": -2.5, "BEEF-vdW": -1.5}}, "note": "An added molecule's energy is a small difference between two layers, which magnifies their errors several times."}, "structure_of_one_layer": {"molecules_per_nm²": 2.89, "cell_Å": [[-10.0, -3.464, 0.0], [0.0, -6.928, 0.0], [0.0, 0.0, 48.0]], "atoms_Å": ["Ge -4.00 -6.93 2.54 held", "H -4.00 -6.93 1.00 held", "Ge -8.00 -4.62 3.36 held", "Ge -7.98 -4.63 5.81", "Ge -6.00 -5.79 6.72", "Ge -6.00 -5.79 9.21", "Ge -4.00 -6.97 9.99", "Ge 0.00 0.00 2.54 held", "H 0.00 0.00 1.00 held", "Ge -4.00 -4.62 3.36 held", "Ge -4.01 -4.63 5.83", "Ge -2.01 -5.77 6.67", "Ge -2.02 -5.77 9.14", "Ge -9.99 -3.46 9.88", "H -9.98 -3.47 11.45", "Ge -2.00 -3.46 2.54 held", "H -2.00 -3.46 1.00 held", "Ge -6.00 -8.08 3.36 held", "Ge -6.00 -8.07 5.81", "Ge -3.99 -2.31 6.62", "Ge -3.99 -2.29 9.06", "Ge -1.99 -3.43 9.87", "H -1.97 -3.33 11.43", "Ge -8.00 -6.93 2.54 held", "H -8.00 -6.93 1.00 held", "Ge -2.00 -1.15 3.36 held", "Ge -1.99 -1.15 5.81", "Ge -9.99 -5.77 6.64", "Ge -9.97 -5.77 9.09", "Ge -8.03 -6.95 9.99", "Ge -6.00 -3.46 2.54 held", "H -6.00 -3.46 1.00 held", "Ge 0.00 -4.62 3.36 held", "Ge -10.00 -8.08 5.81", "Ge -8.00 -9.24 6.62", "Ge -7.99 -9.21 9.07", "Ge -5.98 -3.44 9.88", "H -5.94 -3.33 11.43", "C -3.89 -7.07 12.00", "C -3.44 -5.73 12.57", "C -3.18 -5.73 14.08", "C -2.71 -4.33 14.52", "C -2.27 -4.29 15.96", "F -1.19 -5.14 16.15", "F -3.28 -4.73 16.80", "C -1.83 -2.88 16.46", "F -0.60 -2.60 15.91", "F -2.72 -1.95 15.98", "C -1.75 -2.72 18.02", "F -1.19 -3.84 18.55", "F -3.02 -2.58 18.49", "C -0.91 -1.47 18.48", "F -1.14 -0.44 17.62", "F 0.42 -1.80 18.44", "C -1.27 -0.99 19.93", "F -2.47 -0.33 19.87", "F -1.40 -2.08 20.74", "C -0.21 -0.03 20.56", "F 0.82 -0.78 21.04", "F 0.27 0.81 19.59", "C -0.77 0.85 21.73", "F -1.55 1.84 21.21", "F -1.52 0.07 22.55", "C 0.33 1.54 22.60", "F 1.21 2.20 21.81", "F 1.00 0.64 23.35", "F -0.26 2.43 23.43", "H -3.17 -7.87 12.24", "H -4.88 -7.38 12.38", "H -2.50 -5.42 12.07", "H -4.18 -4.94 12.33", "H -2.40 -6.48 14.33", "H -4.09 -6.01 14.64", "H -1.86 -4.00 13.90", "H -3.53 -3.60 14.38", "C -8.33 -7.36 11.93", "C -8.78 -6.23 12.86", "C -7.65 -5.28 13.24", "C -8.12 -4.25 14.27", "C -7.00 -3.39 14.79", "F -6.43 -2.63 13.77", "F -5.97 -4.16 15.30", "C -7.45 -2.41 15.92", "F -8.32 -1.50 15.35", "F -8.14 -3.14 16.85", "C -6.33 -1.63 16.65", "F -5.51 -1.04 15.72", "F -5.59 -2.52 17.37", "C -6.87 -0.49 17.60", "F -8.02 -0.90 18.21", "F -7.15 0.59 16.81", "C -5.84 -0.07 18.72", "F -5.66 -1.14 19.54", "F -4.66 0.24 18.10", "C -6.30 1.13 19.62", "F -6.65 2.18 18.83", "F -7.39 0.72 20.33", "C -5.21 1.63 20.62", "F -4.67 0.58 21.30", "F -4.22 2.26 19.92", "C -5.73 2.64 21.70", "F -6.54 2.02 22.59", "F -6.40 3.67 21.13", "F -4.67 3.14 22.38", "H -7.41 -7.84 12.31", "H -9.10 -8.15 11.89", "H -9.62 -5.67 12.41", "H -9.18 -6.69 13.79", "H -7.26 -4.77 12.34", "H -6.81 -5.87 13.66", "H -8.89 -3.58 13.84", "H -8.57 -4.76 15.13"]}, "run_times": ["rev-vdW-DF2 relaxation of a molecule in VASP, with the learned potential PET-MAD-S choosing the steps, 2 runs (36 atoms): 497 to 506 s each on 32 vCPUs (AMD EPYC).", "single points of a molecule in VASP, in rev-vdW-DF2, optB88-vdW, BEEF-vdW (36 atoms): 1,509 s on 32 vCPUs (AMD EPYC).", "single points of a molecule in VASP, in r²SCAN+rVV10 (36 atoms): 500 s on 32 vCPUs (AMD EPYC).", "search over packings with the learned potential PET-MAD-S and D3, 2 runs (104 to 112 atoms): 830 to 944 s each on 32 vCPUs (AMD EPYC).", "rev-vdW-DF2 relaxation in VASP, with the learned potential PET-MAD-S choosing the steps, 9 runs (60 to 112 atoms): 771 to 4,358 s each on 32 vCPUs (AMD EPYC, Intel Xeon).", "rev-vdW-DF2 relaxation in VASP, with the learned potential PET-MAD-S choosing the steps, 6 runs (24 to 40 atoms): 477 to 984 s each on 16 vCPUs (AMD EPYC, Intel Xeon).", "single points in VASP, in rev-vdW-DF2, optB88-vdW, BEEF-vdW, 3 runs (60 to 112 atoms): 858 to 2,442 s each on 32 vCPUs (AMD EPYC).", "single points in VASP, in r²SCAN+rVV10, 6 runs (24 to 112 atoms): 749 to 2,797 s each on 32 vCPUs (AMD EPYC, Intel Xeon).", "single points in VASP, in rev-vdW-DF2, with spin, 3 runs (60 to 112 atoms): 342 to 1,268 s each on 32 vCPUs (AMD EPYC, Intel Xeon).", "single points in VASP, in rev-vdW-DF2, optB88-vdW, BEEF-vdW, 3 runs (24 to 40 atoms): 946 to 1,892 s each on 16 vCPUs (AMD EPYC).", "search over packings with the learned potential PET-MAD-S and D3 (60 atoms): 343 s on 16 vCPUs (AMD EPYC)."]}